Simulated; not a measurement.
{"formula": "CaY2Ge2", "space_group": "P4/mbm", "property": "orbital make-up of the electronic states", "method": {"name": "r²SCAN, with Löwdin's projections of the states", "program": "our DFT code", "known_error": "In our tests on 61 crystals, our DFT code and VASP agreed within 0.05 eV on a centre and 1 point on a share nine times in ten, but another choice of orbitals often changes a share by 10 to 60% of itself, and typically moves a centre by 0.1 eV, or by 0.3 for an early metal's d and 0.7 for a metal's p."}, "notes": ["Our DFT code projects the states on free atoms' orbitals, made orthogonal by Löwdin's method, and our own script averages over energy, so counts and shares are approximate.", "A shell's centre is the mean energy of the middle 80% of its filled states, over all its element's atoms, and its marks are the means around their 10% and 90% points. Its count includes its share of the bonds, so a formally empty shell has one too.", "Energies are from the Fermi level, and states are counted down to −17 eV. A shell may have gaps between its marks, so its centre is a mean and needn't be a level. Weight in a distant band can pull a mark far out, and the centre too.", "Densities of states are of both spins, and are converged to about 5%, except beside narrow peaks and in dips. Those at the Fermi level are averaged over about 0.1 eV, so beside a steep edge they take in its tail.", "The rest of the states lies in shells that aren't named, such as most elements' outer s, or in no orbital, as between the atoms. Most metals' empty p shells aren't projected on, so their neighbours' counts and shares take in part of that weight.", "The empty d shell of Ca is projected on for the shares, and not for the counts.", "The d shells of Ca and Y are wide enough to take in part of the neighbours' states, so their weight in the filled states and at the Fermi level can be too high."], "structure": {"cell": {"a": 7.576, "c": 4.309}, "sites": [["Ca", "2a", 0, 0, 0], ["Y", "4h", 0.1765, 0.6765, 0.5], ["Ge", "4g", 0.3814, 0.8814, 0]], "relaxed_in": "r²SCAN", "starting_structure": "a guess, made by putting other elements into another crystal's structure, and relaxing or resizing it with learned potentials"}, "values": {"filled_shells": {"Y 4d": {"electrons_per_atom": 2.1, "centre_eV": -1.76, "lower_mark_eV": -6.3, "upper_mark_eV": -0.4}, "Ge 4s": {"electrons_per_atom": 1.4, "centre_eV": -8.54, "lower_mark_eV": -10.0, "upper_mark_eV": -6.1}, "Ge 4p": {"electrons_per_atom": 3.3, "centre_eV": -2.37, "lower_mark_eV": -4.6, "upper_mark_eV": -0.9}}, "states_at_the_fermi_level_per_eV_per_atom": 0.3, "mean_states_per_eV_per_atom_in_ranges_from_the_fermi_level": {"−1.5 to 0 eV": 0.58, "−0.3 to 0 eV": 0.31, "0 to 0.3 eV": 0.33, "0 to 1.5 eV": 0.7}, "shares_at_the_fermi_level_percent": {"Y 4d": 60, "Ge 4p": 15, "Ca 3d": 13, "Ge 4s": 1, "the rest": 11}, "states_at_the_fermi_level_per_eV_per_atom_of_its_element": {"Ca 3d": 0.2, "Y 4d": 0.45, "Ge 4s": 0.008, "Ge 4p": 0.11}}, "ground_state": {"method": "r²SCAN", "program": "our DFT code", "energy_above_hull_meV_per_atom": 88, "magnetic_order": "none"}, "notes_on_the_results": {"notes": ["Within 1.5 eV of the Fermi level the density of states, per eV and atom and averaged over about 0.1 eV, is highest (1.06) at +1.05 eV. Within 1.5 eV of the Fermi level it is lowest (0.30) at −0.10 eV."]}, "run_times": {"this_property": ["Our DFT code, r²SCAN single point with density of states, 2 runs (10 atoms, 200 k-points, 1,215-point k-mesh for the density of states): 10 to 15 s each on 16 vCPUs (AMD EPYC).", "Of these, the runs added for the analysis of the shells (methods run: r²SCAN) used 2.7 vCPU-minutes.", "Of these, the runs added for the analysis of the Fermi level (methods run: r²SCAN) used 4.0 vCPU-minutes.", "A calculation may also rest on runs that weren't added for it."]}}